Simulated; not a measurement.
{"series": "Thermal ALD on NiSi(010) from Ni(EtCp)2", "what_changes": "the co-reactant", "about": "These values are gathered from the members' own records, and the series may have further members that aren't given here. A pair of members is compared in the methods that have both. The methods disagree on it if two put it in opposite orders, each by more than any stated margin, and it's otherwise too close to tell if one is within that margin. Signs are counted likewise. A percentage is null where the mean size is within the margin. Agreement between methods doesn't show that they're right.", "quantities": [{"quantity": "the lowest temperature at which the film grows, limited or not, in K", "methods_and_checks": ["Our own mean-field simulations of thermal ALD on one face of the film, every 25 °C from 50 to 650 °C, with rate constants from plane-wave DFT: rev-vdW-DF2's structures and vibrations, and each functional's single points. Doses are 10 Pa of the precursor for 2 s and 100 Pa of each co-reactant for 10 s. optB88-vdW is close kin to rev-vdW-DF2, and RPBE has no dispersion, which can give a molecule a false barrier to landing. The model has only the film's own surface and buries free carbon only where a quantity says so, so it can miss the decomposition that ends a real window. It assumes that by-products never return, so that an uphill cycle can run, that a dose of Si or B limits itself, and that just one layer of a compound film can react in a cycle, and mixes freely. It also assumes that H and a co-reactant's own species don't crowd the precursor's, though in DFT's layers they do. Many windows rest on that, so a note gives rev-vdW-DF2's value with shared crowding where it differs. Each cycle has its own list of steps, whose choice can change a carbon-bearing precursor's growth hundreds of times, and decide whether there is any. A full layer can jam, since a step's products need their whole size in it, which can give a false lack of growth. Growth can be very sensitive to those sizes: making one residue 7% smaller cut one cycle's a hundredfold, and giving fragments that differ only in H their own sizes, in place of one, moved some onsets by over 200 K, in several functionals alike. Growth counts as the film's where it's near its composition, the precursor doesn't go on depositing with its residues, and no one foreign solid stays favoured, with over one atom a nm² of its foreign elements on the face, through all the doses (in unlimited growth, the precursor's) of the last cycle, or of most of the last ones where they swing. One usually is after some dose, so a real film may be impure. Growth doesn't count as self-limited where a longer dose of the precursor, or of a co-reactant with Al or Zn, was found to raise the deposit steeply, to several layers. All four functionals put every checked deposition from a halide, a carbonyl or RuO4 too far uphill, by about half of its enthalpy's mean size, so a lack of growth, or etching, may be false even where they agree. This model missed our pass mark against published processes (70% of each outcome right, and temperatures within 50 K, better than guessing their median and 75% in order). So did an earlier version, whose cases guided its changes. It ran at its own doses, on flat faces, and is fitted to no case, but wasn't built blind to any. Growth counted, self-limited or not, at any temperature that the paper tried, unless one foreign solid stayed favoured. The figures are rev-vdW-DF2's. Its new cases are too few for a pass. Of 6 processes that grew the metal, it grew it in 3, but all of those are just old cases with one more dose. In 6 that grew an oxide or a nitride, it grew no metal, but nothing else either. For 7 precursors, its temperatures of decomposition were a mean 219 K from the published ones (42% of the absolute temperature; +162 K with its sign), or 120 K (23%; +40 K) if their carbon can become graphite, against 85 K for guessing their median. Many of the published ones are only upper bounds, and one is disputed. On the old cases, which are no test of the changes, it grew the metal in 19 of the 24 that did (RPBE in 4, and rev-vdW-DF2 in 2 if every adsorbate crowds every other), and wrongly in 3 of the 11 that didn't. It was off by 78 K (16%; +58 K) in 18 lowest reported temperatures of growth, against 47 K for guessing, and by 267 K (50%; +255 K) in 8 of decomposition, or 126 K (24%; +37 K) with graphite, against 86 K. Temperatures outside 50 to 650 °C count as those ends, and without graphite 9 of the 15 precursors didn't decompose below 650 °C. Most of the processes that grew the metal burn the ligands of Ru, Rh or Ir, and none confirms the model's growth from a chloride, or of a silicide or an aluminide. The model also missed our pass mark on published processes for Co, Cu, Ni, Pt, W and four nitrides, with no silicide or aluminide among them. They were listed beforehand, but the model was then changed after runs on closely related cycles, and a few weren't calculated. In rev-vdW-DF2 it grew the metal in 13 of 15 that did (7 if every adsorbate crowds every other, and 4 in RPBE), though two of those were only a Cu precursor's own decomposition. The count stayed at 13 until more of nitrogen's steps were added, which made it 14, but that came after these results had been seen, so the gain is no test. It grew the metal in just 2 of 12 more that had been set aside as poorer tests. It grew a conducting nitride in 2 of 10 that did, and only from 450 °C. Of 28 that gave an oxide, another nitride or nothing, it wrongly grew the conductor in 11 (4 with that crowding), and nothing in 14. With O₂ or O₃ as the only co-reactant, all 12 processes of Co, Cu, Ni and W really gave oxides, but it gave the metal in 7. It was off by a mean 122 K (23% of the absolute temperature; +89 K with its sign) in 11 lowest reported temperatures of growth, most of all on the nitrides, against 79 K for guessing their median. In 11 temperatures of decomposition, many only bounds and none on Cu or Ni, it was off by 264 K (51%; +264 K), or 135 K (26%; +84 K) with graphite, against 66 K. Those figures count as 650 °C the 2 that didn't grow below that, and the 7 that didn't decompose (1 with graphite)."], "members": [{"member": "Si2Cl6 and then H2", "note": "None up to 923 K in rev-vdW-DF2, optB88-vdW and RPBE. In rev-vdW-DF2 and optB88-vdW it may lie at a temperature above 673 K whose equations couldn't be integrated. The cycles already deposit from 673 K in rev-vdW-DF2 (solid SiC), 723 K in r²SCAN+rVV10 (solid SiC) and 598 K in optB88-vdW (solid C), and only the favouring of that solid keeps this from counting. How much of it would form wasn't calculated. Any metal from the precursor by itself grows at this compound face's rates, though it would soon cover the face, so such growth may be false. The precursor's carbon has no sink in the model's main runs, so any that stays shuts the face, and limits the growth by assumption. A lack of deposition by the precursor alone, or a window's upper end, is therefore no sign that it's stable. In the other limit, if its carbon can also become graphite with no barrier, which may be too easy, the precursor alone first goes on depositing at 400 °C in rev-vdW-DF2. Only bare C atoms and chains become graphite, so any other fragments can jam the face, and delay that by over 100 K. Growth counts as self-limited at 325 to 400 °C in optB88-vdW, though it's unlimited at a lower temperature. Only thresholds tell the two apart, so it may still rise in step with the dose. ", "r²SCAN+rVV10": 823.0}, {"member": "Si2H6", "note": "None up to 923 K in rev-vdW-DF2, r²SCAN+rVV10, optB88-vdW and RPBE. In rev-vdW-DF2 and optB88-vdW it may lie at a temperature above 673 K whose equations couldn't be integrated. Any metal from the precursor by itself grows at this compound face's rates, though it would soon cover the face, so such growth may be false. The precursor's carbon has no sink in the model's main runs, so any that stays shuts the face, and limits the growth by assumption. A lack of deposition by the precursor alone, or a window's upper end, is therefore no sign that it's stable. In the other limit, if its carbon can also become graphite with no barrier, which may be too easy, the precursor alone first goes on depositing at 400 °C in rev-vdW-DF2. Only bare C atoms and chains become graphite, so any other fragments can jam the face, and delay that by over 100 K. Growth counts as self-limited at 325 to 350 °C in optB88-vdW, though it's unlimited at a lower temperature. Only thresholds tell the two apart, so it may still rise in step with the dose. At 400 °C in rev-vdW-DF2 the cycles don't settle, but swing, and their mean is given. Such swings need the model's uniform layer, and may not be real."}, {"member": "Si3H8", "note": "None up to 923 K in rev-vdW-DF2, r²SCAN+rVV10, optB88-vdW and RPBE. In rev-vdW-DF2 and optB88-vdW it may lie at a temperature above 673 K whose equations couldn't be integrated. Any metal from the precursor by itself grows at this compound face's rates, though it would soon cover the face, so such growth may be false. The precursor's carbon has no sink in the model's main runs, so any that stays shuts the face, and limits the growth by assumption. A lack of deposition by the precursor alone, or a window's upper end, is therefore no sign that it's stable. In the other limit, if its carbon can also become graphite with no barrier, which may be too easy, the precursor alone first goes on depositing at 400 °C in rev-vdW-DF2. Only bare C atoms and chains become graphite, so any other fragments can jam the face, and delay that by over 100 K. Growth counts as self-limited at 325 to 350 °C in optB88-vdW, though it's unlimited at a lower temperature. Only thresholds tell the two apart, so it may still rise in step with the dose. At 400 °C in rev-vdW-DF2 the cycles don't settle, but swing, and their mean is given. Such swings need the model's uniform layer, and may not be real."}, {"member": "SiCl4 and then H2", "note": "None up to 923 K in rev-vdW-DF2, optB88-vdW and RPBE. In rev-vdW-DF2 and optB88-vdW it may lie at a temperature above 673 K whose equations couldn't be integrated. The cycles already deposit from 673 K in rev-vdW-DF2 (solid C), 723 K in r²SCAN+rVV10 (solid SiC) and 598 K in optB88-vdW (solid C), and only the favouring of that solid keeps this from counting. How much of it would form wasn't calculated. At 550 to 600 °C in r²SCAN+rVV10 the deposit's ratio of Si to Ni is over an eighth off 1, so some or all of it is another silicide or the metal, though it counts as NiSi. Any metal from the precursor by itself grows at this compound face's rates, though it would soon cover the face, so such growth may be false. The precursor's carbon has no sink in the model's main runs, so any that stays shuts the face, and limits the growth by assumption. A lack of deposition by the precursor alone, or a window's upper end, is therefore no sign that it's stable. In the other limit, if its carbon can also become graphite with no barrier, which may be too easy, the precursor alone first goes on depositing at 400 °C in rev-vdW-DF2. Only bare C atoms and chains become graphite, so any other fragments can jam the face, and delay that by over 100 K. Growth counts as self-limited at 325 to 400 °C in optB88-vdW, though it's unlimited at a lower temperature. Only thresholds tell the two apart, so it may still rise in step with the dose. ", "r²SCAN+rVV10": 823.0}, {"member": "SiH2Cl2", "note": "None up to 923 K in rev-vdW-DF2, r²SCAN+rVV10, optB88-vdW and RPBE. In rev-vdW-DF2 and optB88-vdW it may lie at a temperature above 673 K whose equations couldn't be integrated. The cycles already deposit from 448 K in optB88-vdW (solid C), and only the favouring of that solid keeps this from counting. How much of it would form wasn't calculated. Any metal from the precursor by itself grows at this compound face's rates, though it would soon cover the face, so such growth may be false. The precursor's carbon has no sink in the model's main runs, so any that stays shuts the face, and limits the growth by assumption. A lack of deposition by the precursor alone, or a window's upper end, is therefore no sign that it's stable. In the other limit, if its carbon can also become graphite with no barrier, which may be too easy, the precursor alone first goes on depositing at 400 °C in rev-vdW-DF2. Only bare C atoms and chains become graphite, so any other fragments can jam the face, and delay that by over 100 K. Growth counts as self-limited at 350 to 400 °C in optB88-vdW, though it's unlimited at a lower temperature. Only thresholds tell the two apart, so it may still rise in step with the dose. "}, {"member": "SiH2I2", "note": "None up to 923 K in rev-vdW-DF2, r²SCAN+rVV10, optB88-vdW and RPBE. In rev-vdW-DF2 and optB88-vdW it may lie at a temperature above 673 K whose equations couldn't be integrated. The cycles already deposit from 473 K in optB88-vdW (solid C), and only the favouring of that solid keeps this from counting. How much of it would form wasn't calculated. Any metal from the precursor by itself grows at this compound face's rates, though it would soon cover the face, so such growth may be false. The precursor's carbon has no sink in the model's main runs, so any that stays shuts the face, and limits the growth by assumption. A lack of deposition by the precursor alone, or a window's upper end, is therefore no sign that it's stable. In the other limit, if its carbon can also become graphite with no barrier, which may be too easy, the precursor alone first goes on depositing at 400 °C in rev-vdW-DF2. Only bare C atoms and chains become graphite, so any other fragments can jam the face, and delay that by over 100 K. Growth counts as self-limited at 325 to 400 °C in optB88-vdW, though it's unlimited at a lower temperature. Only thresholds tell the two apart, so it may still rise in step with the dose. "}, {"member": "SiH3CH3", "note": "None up to 923 K in rev-vdW-DF2, r²SCAN+rVV10, optB88-vdW and RPBE. In rev-vdW-DF2 and optB88-vdW it may lie at a temperature above 673 K whose equations couldn't be integrated. Any metal from the precursor by itself grows at this compound face's rates, though it would soon cover the face, so such growth may be false. The precursor's carbon has no sink in the model's main runs, so any that stays shuts the face, and limits the growth by assumption. A lack of deposition by the precursor alone, or a window's upper end, is therefore no sign that it's stable. In the other limit, if its carbon can also become graphite with no barrier, which may be too easy, the precursor alone first goes on depositing at 400 °C in rev-vdW-DF2. Only bare C atoms and chains become graphite, so any other fragments can jam the face, and delay that by over 100 K. At 400 °C in optB88-vdW the cycles don't settle, but swing, and their mean is given. Such swings need the model's uniform layer, and may not be real."}, {"member": "SiH3Cl", "note": "None up to 923 K in rev-vdW-DF2, r²SCAN+rVV10, optB88-vdW and RPBE. In rev-vdW-DF2 and optB88-vdW it may lie at a temperature above 673 K whose equations couldn't be integrated. Any metal from the precursor by itself grows at this compound face's rates, though it would soon cover the face, so such growth may be false. The precursor's carbon has no sink in the model's main runs, so any that stays shuts the face, and limits the growth by assumption. A lack of deposition by the precursor alone, or a window's upper end, is therefore no sign that it's stable. In the other limit, if its carbon can also become graphite with no barrier, which may be too easy, the precursor alone first goes on depositing at 400 °C in rev-vdW-DF2. Only bare C atoms and chains become graphite, so any other fragments can jam the face, and delay that by over 100 K. Growth counts as self-limited at 350 to 375 °C in optB88-vdW, though it's unlimited at a lower temperature. Only thresholds tell the two apart, so it may still rise in step with the dose. At 375 to 400 °C in rev-vdW-DF2 the cycles don't settle, but swing, and their mean is given. Such swings need the model's uniform layer, and may not be real."}, {"member": "SiH3N(CH3)2", "note": "None up to 923 K in rev-vdW-DF2, r²SCAN+rVV10, optB88-vdW and RPBE. In rev-vdW-DF2 and optB88-vdW it may lie at a temperature above 673 K whose equations couldn't be integrated. Any metal from the precursor by itself grows at this compound face's rates, though it would soon cover the face, so such growth may be false. The precursor's carbon has no sink in the model's main runs, so any that stays shuts the face, and limits the growth by assumption. A lack of deposition by the precursor alone, or a window's upper end, is therefore no sign that it's stable. In the other limit, if its carbon can also become graphite with no barrier, which may be too easy, the precursor alone first goes on depositing at 400 °C in rev-vdW-DF2. Only bare C atoms and chains become graphite, so any other fragments can jam the face, and delay that by over 100 K. At 400 °C in rev-vdW-DF2; 375 °C in optB88-vdW the cycles don't settle, but swing, and their mean is given. Such swings need the model's uniform layer, and may not be real."}, {"member": "SiH4", "note": "None up to 923 K in rev-vdW-DF2, r²SCAN+rVV10, optB88-vdW and RPBE. In rev-vdW-DF2 and optB88-vdW it may lie at a temperature above 673 K whose equations couldn't be integrated. Any metal from the precursor by itself grows at this compound face's rates, though it would soon cover the face, so such growth may be false. The precursor's carbon has no sink in the model's main runs, so any that stays shuts the face, and limits the growth by assumption. A lack of deposition by the precursor alone, or a window's upper end, is therefore no sign that it's stable. In the other limit, if its carbon can also become graphite with no barrier, which may be too easy, the precursor alone first goes on depositing at 400 °C in rev-vdW-DF2. Only bare C atoms and chains become graphite, so any other fragments can jam the face, and delay that by over 100 K. Growth counts as self-limited at 350 °C in optB88-vdW, though it's unlimited at a lower temperature. Only thresholds tell the two apart, so it may still rise in step with the dose. At 375 to 400 °C in rev-vdW-DF2 the cycles don't settle, but swing, and their mean is given. Such swings need the model's uniform layer, and may not be real."}, {"member": "SiH4 and then H2", "note": "None up to 923 K in rev-vdW-DF2, r²SCAN+rVV10, optB88-vdW and RPBE. In rev-vdW-DF2 and optB88-vdW it may lie at a temperature above 673 K whose equations couldn't be integrated. Any metal from the precursor by itself grows at this compound face's rates, though it would soon cover the face, so such growth may be false. The precursor's carbon has no sink in the model's main runs, so any that stays shuts the face, and limits the growth by assumption. A lack of deposition by the precursor alone, or a window's upper end, is therefore no sign that it's stable. In the other limit, if its carbon can also become graphite with no barrier, which may be too easy, the precursor alone first goes on depositing at 400 °C in rev-vdW-DF2. Only bare C atoms and chains become graphite, so any other fragments can jam the face, and delay that by over 100 K. Growth counts as self-limited at 325 to 400 °C in optB88-vdW, though it's unlimited at a lower temperature. Only thresholds tell the two apart, so it may still rise in step with the dose. "}, {"member": "SiHCl3 and then H2", "note": "None up to 923 K in rev-vdW-DF2, r²SCAN+rVV10, optB88-vdW and RPBE. In rev-vdW-DF2 and optB88-vdW it may lie at a temperature above 673 K whose equations couldn't be integrated. Any metal from the precursor by itself grows at this compound face's rates, though it would soon cover the face, so such growth may be false. The precursor's carbon has no sink in the model's main runs, so any that stays shuts the face, and limits the growth by assumption. A lack of deposition by the precursor alone, or a window's upper end, is therefore no sign that it's stable. In the other limit, if its carbon can also become graphite with no barrier, which may be too easy, the precursor alone first goes on depositing at 400 °C in rev-vdW-DF2. Only bare C atoms and chains become graphite, so any other fragments can jam the face, and delay that by over 100 K. Growth counts as self-limited at 250 to 425 °C in optB88-vdW, though it's unlimited at a lower temperature. Only thresholds tell the two apart, so it may still rise in step with the dose. Near or below the simulated amounts of Ni*, DFT's layers rebuild the face or react, so their saturation is unsure, and a real face may go on reacting."}]}, {"quantity": "the width of the film's window of self-limited growth up to 400 °C, in K (25 for each temperature in it)", "methods_and_checks": ["Our own mean-field simulations of thermal ALD on one face of the film, every 25 °C from 50 to 650 °C, with rate constants from plane-wave DFT: rev-vdW-DF2's structures and vibrations, and each functional's single points. Doses are 10 Pa of the precursor for 2 s and 100 Pa of each co-reactant for 10 s. optB88-vdW is close kin to rev-vdW-DF2, and RPBE has no dispersion, which can give a molecule a false barrier to landing. The model has only the film's own surface and buries free carbon only where a quantity says so, so it can miss the decomposition that ends a real window. It assumes that by-products never return, so that an uphill cycle can run, that a dose of Si or B limits itself, and that just one layer of a compound film can react in a cycle, and mixes freely. It also assumes that H and a co-reactant's own species don't crowd the precursor's, though in DFT's layers they do. Many windows rest on that, so a note gives rev-vdW-DF2's value with shared crowding where it differs. Each cycle has its own list of steps, whose choice can change a carbon-bearing precursor's growth hundreds of times, and decide whether there is any. A full layer can jam, since a step's products need their whole size in it, which can give a false lack of growth. Growth can be very sensitive to those sizes: making one residue 7% smaller cut one cycle's a hundredfold, and giving fragments that differ only in H their own sizes, in place of one, moved some onsets by over 200 K, in several functionals alike. Growth counts as the film's where it's near its composition, the precursor doesn't go on depositing with its residues, and no one foreign solid stays favoured, with over one atom a nm² of its foreign elements on the face, through all the doses (in unlimited growth, the precursor's) of the last cycle, or of most of the last ones where they swing. One usually is after some dose, so a real film may be impure. Growth doesn't count as self-limited where a longer dose of the precursor, or of a co-reactant with Al or Zn, was found to raise the deposit steeply, to several layers. All four functionals put every checked deposition from a halide, a carbonyl or RuO4 too far uphill, by about half of its enthalpy's mean size, so a lack of growth, or etching, may be false even where they agree. This model missed our pass mark against published processes (70% of each outcome right, and temperatures within 50 K, better than guessing their median and 75% in order). So did an earlier version, whose cases guided its changes. It ran at its own doses, on flat faces, and is fitted to no case, but wasn't built blind to any. Growth counted, self-limited or not, at any temperature that the paper tried, unless one foreign solid stayed favoured. The figures are rev-vdW-DF2's. Its new cases are too few for a pass. Of 6 processes that grew the metal, it grew it in 3, but all of those are just old cases with one more dose. In 6 that grew an oxide or a nitride, it grew no metal, but nothing else either. For 7 precursors, its temperatures of decomposition were a mean 219 K from the published ones (42% of the absolute temperature; +162 K with its sign), or 120 K (23%; +40 K) if their carbon can become graphite, against 85 K for guessing their median. Many of the published ones are only upper bounds, and one is disputed. On the old cases, which are no test of the changes, it grew the metal in 19 of the 24 that did (RPBE in 4, and rev-vdW-DF2 in 2 if every adsorbate crowds every other), and wrongly in 3 of the 11 that didn't. It was off by 78 K (16%; +58 K) in 18 lowest reported temperatures of growth, against 47 K for guessing, and by 267 K (50%; +255 K) in 8 of decomposition, or 126 K (24%; +37 K) with graphite, against 86 K. Temperatures outside 50 to 650 °C count as those ends, and without graphite 9 of the 15 precursors didn't decompose below 650 °C. Most of the processes that grew the metal burn the ligands of Ru, Rh or Ir, and none confirms the model's growth from a chloride, or of a silicide or an aluminide. The model also missed our pass mark on published processes for Co, Cu, Ni, Pt, W and four nitrides, with no silicide or aluminide among them. They were listed beforehand, but the model was then changed after runs on closely related cycles, and a few weren't calculated. In rev-vdW-DF2 it grew the metal in 13 of 15 that did (7 if every adsorbate crowds every other, and 4 in RPBE), though two of those were only a Cu precursor's own decomposition. The count stayed at 13 until more of nitrogen's steps were added, which made it 14, but that came after these results had been seen, so the gain is no test. It grew the metal in just 2 of 12 more that had been set aside as poorer tests. It grew a conducting nitride in 2 of 10 that did, and only from 450 °C. Of 28 that gave an oxide, another nitride or nothing, it wrongly grew the conductor in 11 (4 with that crowding), and nothing in 14. With O₂ or O₃ as the only co-reactant, all 12 processes of Co, Cu, Ni and W really gave oxides, but it gave the metal in 7. It was off by a mean 122 K (23% of the absolute temperature; +89 K with its sign) in 11 lowest reported temperatures of growth, most of all on the nitrides, against 79 K for guessing their median. In 11 temperatures of decomposition, many only bounds and none on Cu or Ni, it was off by 264 K (51%; +264 K), or 135 K (26%; +84 K) with graphite, against 66 K. Those figures count as 650 °C the 2 that didn't grow below that, and the 7 that didn't decompose (1 with graphite)."], "members": [{"member": "Si2Cl6 and then H2", "note": "Any metal from the precursor by itself grows at this compound face's rates, though it would soon cover the face, so such growth may be false. The precursor's carbon has no sink in the model's main runs, so any that stays shuts the face, and limits the growth by assumption. A lack of deposition by the precursor alone, or a window's upper end, is therefore no sign that it's stable. In the other limit, if its carbon can also become graphite with no barrier, which may be too easy, the precursor alone first goes on depositing at 400 °C in rev-vdW-DF2. Only bare C atoms and chains become graphite, so any other fragments can jam the face, and delay that by over 100 K. Growth counts as self-limited at 325 to 400 °C in optB88-vdW, though it's unlimited at a lower temperature. Only thresholds tell the two apart, so it may still rise in step with the dose. ", "rev-vdW-DF2": 0.0, "r²SCAN+rVV10": 0.0, "optB88-vdW": 0.0, "RPBE": 0.0}, {"member": "Si2H6", "note": "Any metal from the precursor by itself grows at this compound face's rates, though it would soon cover the face, so such growth may be false. The precursor's carbon has no sink in the model's main runs, so any that stays shuts the face, and limits the growth by assumption. A lack of deposition by the precursor alone, or a window's upper end, is therefore no sign that it's stable. In the other limit, if its carbon can also become graphite with no barrier, which may be too easy, the precursor alone first goes on depositing at 400 °C in rev-vdW-DF2. Only bare C atoms and chains become graphite, so any other fragments can jam the face, and delay that by over 100 K. Growth counts as self-limited at 325 to 350 °C in optB88-vdW, though it's unlimited at a lower temperature. Only thresholds tell the two apart, so it may still rise in step with the dose. At 400 °C in rev-vdW-DF2 the cycles don't settle, but swing, and their mean is given. Such swings need the model's uniform layer, and may not be real.", "rev-vdW-DF2": 0.0, "r²SCAN+rVV10": 0.0, "optB88-vdW": 0.0, "RPBE": 0.0}, {"member": "Si3H8", "note": "Any metal from the precursor by itself grows at this compound face's rates, though it would soon cover the face, so such growth may be false. The precursor's carbon has no sink in the model's main runs, so any that stays shuts the face, and limits the growth by assumption. A lack of deposition by the precursor alone, or a window's upper end, is therefore no sign that it's stable. In the other limit, if its carbon can also become graphite with no barrier, which may be too easy, the precursor alone first goes on depositing at 400 °C in rev-vdW-DF2. Only bare C atoms and chains become graphite, so any other fragments can jam the face, and delay that by over 100 K. Growth counts as self-limited at 325 to 350 °C in optB88-vdW, though it's unlimited at a lower temperature. Only thresholds tell the two apart, so it may still rise in step with the dose. At 400 °C in rev-vdW-DF2 the cycles don't settle, but swing, and their mean is given. Such swings need the model's uniform layer, and may not be real.", "rev-vdW-DF2": 0.0, "r²SCAN+rVV10": 0.0, "optB88-vdW": 0.0, "RPBE": 0.0}, {"member": "SiCl4 and then H2", "note": "At 550 to 600 °C in r²SCAN+rVV10 the deposit's ratio of Si to Ni is over an eighth off 1, so some or all of it is another silicide or the metal, though it counts as NiSi. Any metal from the precursor by itself grows at this compound face's rates, though it would soon cover the face, so such growth may be false. The precursor's carbon has no sink in the model's main runs, so any that stays shuts the face, and limits the growth by assumption. A lack of deposition by the precursor alone, or a window's upper end, is therefore no sign that it's stable. In the other limit, if its carbon can also become graphite with no barrier, which may be too easy, the precursor alone first goes on depositing at 400 °C in rev-vdW-DF2. Only bare C atoms and chains become graphite, so any other fragments can jam the face, and delay that by over 100 K. Growth counts as self-limited at 325 to 400 °C in optB88-vdW, though it's unlimited at a lower temperature. Only thresholds tell the two apart, so it may still rise in step with the dose. ", "rev-vdW-DF2": 0.0, "r²SCAN+rVV10": 0.0, "optB88-vdW": 0.0, "RPBE": 0.0}, {"member": "SiH2Cl2", "note": "Any metal from the precursor by itself grows at this compound face's rates, though it would soon cover the face, so such growth may be false. The precursor's carbon has no sink in the model's main runs, so any that stays shuts the face, and limits the growth by assumption. A lack of deposition by the precursor alone, or a window's upper end, is therefore no sign that it's stable. In the other limit, if its carbon can also become graphite with no barrier, which may be too easy, the precursor alone first goes on depositing at 400 °C in rev-vdW-DF2. Only bare C atoms and chains become graphite, so any other fragments can jam the face, and delay that by over 100 K. Growth counts as self-limited at 350 to 400 °C in optB88-vdW, though it's unlimited at a lower temperature. Only thresholds tell the two apart, so it may still rise in step with the dose. ", "rev-vdW-DF2": 0.0, "r²SCAN+rVV10": 0.0, "optB88-vdW": 0.0, "RPBE": 0.0}, {"member": "SiH2I2", "note": "Any metal from the precursor by itself grows at this compound face's rates, though it would soon cover the face, so such growth may be false. The precursor's carbon has no sink in the model's main runs, so any that stays shuts the face, and limits the growth by assumption. A lack of deposition by the precursor alone, or a window's upper end, is therefore no sign that it's stable. In the other limit, if its carbon can also become graphite with no barrier, which may be too easy, the precursor alone first goes on depositing at 400 °C in rev-vdW-DF2. Only bare C atoms and chains become graphite, so any other fragments can jam the face, and delay that by over 100 K. Growth counts as self-limited at 325 to 400 °C in optB88-vdW, though it's unlimited at a lower temperature. Only thresholds tell the two apart, so it may still rise in step with the dose. ", "rev-vdW-DF2": 0.0, "r²SCAN+rVV10": 0.0, "optB88-vdW": 0.0, "RPBE": 0.0}, {"member": "SiH3CH3", "note": "Any metal from the precursor by itself grows at this compound face's rates, though it would soon cover the face, so such growth may be false. The precursor's carbon has no sink in the model's main runs, so any that stays shuts the face, and limits the growth by assumption. A lack of deposition by the precursor alone, or a window's upper end, is therefore no sign that it's stable. In the other limit, if its carbon can also become graphite with no barrier, which may be too easy, the precursor alone first goes on depositing at 400 °C in rev-vdW-DF2. Only bare C atoms and chains become graphite, so any other fragments can jam the face, and delay that by over 100 K. At 400 °C in optB88-vdW the cycles don't settle, but swing, and their mean is given. Such swings need the model's uniform layer, and may not be real.", "rev-vdW-DF2": 0.0, "r²SCAN+rVV10": 0.0, "optB88-vdW": 0.0, "RPBE": 0.0}, {"member": "SiH3Cl", "note": "Any metal from the precursor by itself grows at this compound face's rates, though it would soon cover the face, so such growth may be false. The precursor's carbon has no sink in the model's main runs, so any that stays shuts the face, and limits the growth by assumption. A lack of deposition by the precursor alone, or a window's upper end, is therefore no sign that it's stable. In the other limit, if its carbon can also become graphite with no barrier, which may be too easy, the precursor alone first goes on depositing at 400 °C in rev-vdW-DF2. Only bare C atoms and chains become graphite, so any other fragments can jam the face, and delay that by over 100 K. Growth counts as self-limited at 350 to 375 °C in optB88-vdW, though it's unlimited at a lower temperature. Only thresholds tell the two apart, so it may still rise in step with the dose. At 375 to 400 °C in rev-vdW-DF2 the cycles don't settle, but swing, and their mean is given. Such swings need the model's uniform layer, and may not be real.", "rev-vdW-DF2": 0.0, "r²SCAN+rVV10": 0.0, "optB88-vdW": 0.0, "RPBE": 0.0}, {"member": "SiH3N(CH3)2", "note": "Any metal from the precursor by itself grows at this compound face's rates, though it would soon cover the face, so such growth may be false. The precursor's carbon has no sink in the model's main runs, so any that stays shuts the face, and limits the growth by assumption. A lack of deposition by the precursor alone, or a window's upper end, is therefore no sign that it's stable. In the other limit, if its carbon can also become graphite with no barrier, which may be too easy, the precursor alone first goes on depositing at 400 °C in rev-vdW-DF2. Only bare C atoms and chains become graphite, so any other fragments can jam the face, and delay that by over 100 K. At 400 °C in rev-vdW-DF2; 375 °C in optB88-vdW the cycles don't settle, but swing, and their mean is given. Such swings need the model's uniform layer, and may not be real.", "rev-vdW-DF2": 0.0, "r²SCAN+rVV10": 0.0, "optB88-vdW": 0.0, "RPBE": 0.0}, {"member": "SiH4", "note": "Any metal from the precursor by itself grows at this compound face's rates, though it would soon cover the face, so such growth may be false. The precursor's carbon has no sink in the model's main runs, so any that stays shuts the face, and limits the growth by assumption. A lack of deposition by the precursor alone, or a window's upper end, is therefore no sign that it's stable. In the other limit, if its carbon can also become graphite with no barrier, which may be too easy, the precursor alone first goes on depositing at 400 °C in rev-vdW-DF2. Only bare C atoms and chains become graphite, so any other fragments can jam the face, and delay that by over 100 K. Growth counts as self-limited at 350 °C in optB88-vdW, though it's unlimited at a lower temperature. Only thresholds tell the two apart, so it may still rise in step with the dose. At 375 to 400 °C in rev-vdW-DF2 the cycles don't settle, but swing, and their mean is given. Such swings need the model's uniform layer, and may not be real.", "rev-vdW-DF2": 0.0, "r²SCAN+rVV10": 0.0, "optB88-vdW": 0.0, "RPBE": 0.0}, {"member": "SiH4 and then H2", "note": "Any metal from the precursor by itself grows at this compound face's rates, though it would soon cover the face, so such growth may be false. The precursor's carbon has no sink in the model's main runs, so any that stays shuts the face, and limits the growth by assumption. A lack of deposition by the precursor alone, or a window's upper end, is therefore no sign that it's stable. In the other limit, if its carbon can also become graphite with no barrier, which may be too easy, the precursor alone first goes on depositing at 400 °C in rev-vdW-DF2. Only bare C atoms and chains become graphite, so any other fragments can jam the face, and delay that by over 100 K. Growth counts as self-limited at 325 to 400 °C in optB88-vdW, though it's unlimited at a lower temperature. Only thresholds tell the two apart, so it may still rise in step with the dose. ", "rev-vdW-DF2": 0.0, "r²SCAN+rVV10": 0.0, "optB88-vdW": 0.0, "RPBE": 0.0}, {"member": "SiHCl3 and then H2", "note": "Any metal from the precursor by itself grows at this compound face's rates, though it would soon cover the face, so such growth may be false. The precursor's carbon has no sink in the model's main runs, so any that stays shuts the face, and limits the growth by assumption. A lack of deposition by the precursor alone, or a window's upper end, is therefore no sign that it's stable. In the other limit, if its carbon can also become graphite with no barrier, which may be too easy, the precursor alone first goes on depositing at 400 °C in rev-vdW-DF2. Only bare C atoms and chains become graphite, so any other fragments can jam the face, and delay that by over 100 K. Growth counts as self-limited at 250 to 425 °C in optB88-vdW, though it's unlimited at a lower temperature. Only thresholds tell the two apart, so it may still rise in step with the dose. Near or below the simulated amounts of Ni*, DFT's layers rebuild the face or react, so their saturation is unsure, and a real face may go on reacting.", "rev-vdW-DF2": 0.0, "r²SCAN+rVV10": 0.0, "optB88-vdW": 0.0, "RPBE": 0.0}], "agreement": {"margin": 25.0, "all methods but RPBE": {"on_each_member's_sign": {"agree": 0, "disagree": 0, "too_close_to_tell": 12}, "on_each_pair's_order": {"agree": 0, "disagree": 0, "too_close_to_tell": 66}}, "all methods": {"on_each_member's_sign": {"agree": 0, "disagree": 0, "too_close_to_tell": 12}, "on_each_pair's_order": {"agree": 0, "disagree": 0, "too_close_to_tell": 66}}, "r²SCAN+rVV10 against rev-vdW-DF2": {"on_each_member's_sign": {"agree": 0, "disagree": 0, "too_close_to_tell": 12}, "on_each_pair's_order": {"agree": 0, "disagree": 0, "too_close_to_tell": 66}, "mean_difference": 0.0, "mean_absolute_difference_as_percent_of_the_mean_size": null, "mean_absolute_difference_in_changes_between_members_as_percent_of_their_mean_size": null}, "optB88-vdW against rev-vdW-DF2": {"on_each_member's_sign": {"agree": 0, "disagree": 0, "too_close_to_tell": 12}, "on_each_pair's_order": {"agree": 0, "disagree": 0, "too_close_to_tell": 66}, "mean_difference": 0.0, "mean_absolute_difference_as_percent_of_the_mean_size": null, "mean_absolute_difference_in_changes_between_members_as_percent_of_their_mean_size": null}, "RPBE against rev-vdW-DF2": {"on_each_member's_sign": {"agree": 0, "disagree": 0, "too_close_to_tell": 12}, "on_each_pair's_order": {"agree": 0, "disagree": 0, "too_close_to_tell": 66}, "mean_difference": 0.0, "mean_absolute_difference_as_percent_of_the_mean_size": null, "mean_absolute_difference_in_changes_between_members_as_percent_of_their_mean_size": null}}}]}